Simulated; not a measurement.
{"material": "I4/mmm La₂O₂Te(101) on Pnma MoO₃(100)", "family": "junctions of semiconductors and insulators", "design": {"substrate": "MoO3", "film": "La2O2Te", "fit": 1}, "method": "One abrupt interface between two stoichiometric slabs in vacuum, at 0 K, with the film strained to the substrate. Indices are on the axes of each space group's standard setting. Each crystal was relaxed beforehand in r²SCAN+rVV10 in VASP. The learned potential PET-MAD ranked its faces and endings, and with D3 chose the arrangement, and but for magnetic metals and some other magnets set the film's thinning and inner displacements and each slab's far face, which DFT holds as they are. r²SCAN+rVV10 in our DFT code (PAW, 480 eV, dipole correction) relaxed up to 6 Å on each side of the interface, and the same atoms of each slab alone, for up to three pairs of endings. The values are those of the pair with the highest work of separation less the cost of its two cuts, which is the potential's less what the bare slabs gain in DFT. Band edges are those of the unstrained bulk crystals in HSE06, plus any spin–orbit shift from r²SCAN in VASP, lined up by the atoms' potentials in each slab's middle, and followed to the interface along any field there.", "check_against_measurements": {"summary": "The valence offsets were compared with published measurements on 103 pairs, whatever face was measured, and the conduction offsets on 40, many of them derived from measured gaps. They were 0.91 and 0.93 eV off (root mean square). Half of the valence offsets were within 0.38 eV, but 19 missed by over 1 eV, and the worst by 3.9 eV. Sorted afterwards, those with a face that is said to be made neutral by a partly filled plane, or with a warning of a field, did no better than predicting no change, and those with a gap of over 6 eV were about 1.2 eV off. The work and the dipole are unchecked. About a fifth of the library was added after this comparison: most of its magnets, ordered alloys and semimetals, every crystal of over 24 atoms, and those with Pr, Nd or a noble gas.", "properties": {"valence offset": {"bar": "missed, with a mean error in a change of 0.92 eV, against a bar of 0.35 and 1.76 for predicting no change", "least_change_taken_as_resolved": "0.95 eV"}, "conduction offset": {"bar": "missed, with a mean error in a change of 0.70 eV, against a bar of 0.35 and 1.42 for predicting no change", "least_change_taken_as_resolved": "0.95 eV"}}}, "known_limit": "Our DFT code often warns that a k-mesh, which is shifted off Γ, lacks the crystal's symmetry. For 107 bulk crystals with that warning, the HSE06 gaps were within 0.1 eV of VASP's. Its effect on the slabs is untested.", "warnings": ["Nothing tests how far the two crystals would react in time, or whether this interface could be grown. Other faces, endings or oxygen contents can give very different values."], "caution": "Some of these results are doubtful; see the notes after them.", "substrate": {"formula": "MoO3", "space_group": "Pnma", "lattice_lengths_A": [13.616, 3.687, 3.901], "face": "(100)", "cells_in_the_ending": 1, "outer_planes_before_relaxing": "O, MoO at 1.8 Å, O at 2.2 Å", "on_the_relaxed_bare_face": "each element's outermost atom lies at a depth of 0.0 Å for O and 1.7 Å for Mo", "hse06_gap_eV": 3.2, "r2scan_rvv10_gap_without_spin_orbit_coupling_eV": 2.25, "spin_orbit_coupling_included": true, "bare_ionisation_energy_eV": 9.53, "bare_electron_affinity_eV": 6.33}, "film": {"formula": "La2O2Te", "space_group": "I4/mmm", "lattice_lengths_A": [4.113, 4.113, 13.07], "face": "(101)", "cells_in_the_ending": 1, "outer_planes_before_relaxing": "La, O at 0.4 Å, Te at 1.3 Å, O at 2.3 Å", "on_the_relaxed_bare_face": "each element's outermost atom lies at a depth of 0.0 Å for La, 0.1 Å for O and 1.1 Å for Te", "note": "The lattice lengths are the unstrained crystal's, and the bare levels the strained film's.", "hse06_gap_eV": 2.62, "r2scan_rvv10_gap_without_spin_orbit_coupling_eV": 2.46, "spin_orbit_coupling_included": true, "bare_ionisation_energy_eV": 3.07, "bare_electron_affinity_eV": 0.45}, "fit": "3 cells of La₂O₂Te(101) on 6 of MoO₃(100), with [1-1-1] along [010], in 86.3 Å² and 219 atoms; the film is strained by +3.1% and −1.0% in the plane and −0.4% along its normal", "values": {"valence_offset_eV": 2.41, "conduction_offset_eV": 1.82, "work_of_separation_J_per_m2": 0.86, "shortest_distance_across_A": 2.39, "interface_dipole_eV": -4.05, "alignment": "staggered (type II), with the lower conduction edge in MoO₃ and the higher valence edge in La₂O₂Te"}, "standard_errors": {}, "definitions": {"valence_offset_eV": "The film's valence edge less the substrate's.", "conduction_offset_eV": "The film's conduction edge less the substrate's.", "work_of_separation_J_per_m2": "The energy to part the interface into two relaxed slabs, with the film still strained.", "shortest_distance_across_A": "The shortest distance between an atom of the substrate and one of the film.", "interface_dipole_eV": "How far joining raises the film's levels against the substrate's, from where a common vacuum level puts them."}, "search": ["the learned potential PET-MAD, with D3's dispersion, relaxed 32 placings, and has a work of separation of 0.99 J/m² for this one", "MoO₃ ends, before relaxing and in one cell of its face, in O, MoO at 1.8 Å, O at 2.2 Å", "La₂O₂Te ends, before relaxing and in one cell of its face, in La, O at 0.4 Å, Te at 1.3 Å, O at 2.3 Å"], "other_endings": [], "bonding": "shortest distance across 2.39 Å (La–O, the film's atom first); contacts within 1.17 times their covalent radii and 0.7 Å of both atoms' shortest: La–O 5.8 per nm² at 2.39–2.95 Å", "structure": {"cell_A": [[-7.374, 0.0, 0.0], [-3.687, -11.704, 0.0], [0.0, 0.0, 53.76]], "symbols": "O Mo O O O O Mo O O Mo O O O O Mo O O Mo O O O O Mo O O Mo O O O O Mo O O Mo O O O O Mo O O Mo O O O O Mo O O Mo O O O O Mo O O Mo O O O O Mo O O Mo O O O O Mo O O Mo O O O O Mo O O Mo O O O O Mo O O Mo O O O O Mo O O Mo O O O O Mo O O Mo O O O O Mo O O Mo O O O O Mo O O Mo O O O O Mo O O Mo O O O O Mo O O Mo O O O O Mo O La O Te O La La O Te O La La O Te O La La O Te O La La O Te O La La O Te O La La O Te O La La O Te O La La O Te O La La O Te O La La O Te O La La O Te O La La O Te O La La O Te O La La O Te O La", "substrate_atoms": 144, "positions_from_the_learned_potential_A": [[-6.45, -7.69, 6.87], [-6.45, -7.52, 8.53], [-6.46, -5.79, 8.74], [-4.61, -7.82, 9.07], [-6.46, -3.9, 10.9], [-4.61, -5.92, 11.2], [-4.61, -4.19, 11.43], [-4.61, -4.04, 13.1], [-6.45, -5.99, 13.69], [-6.45, -6.15, 15.36], [-6.45, -3.98, 15.58], [-4.61, -5.85, 15.89], [-6.45, -5.85, 17.71], [-4.61, -7.72, 18.02], [-4.61, -5.55, 18.24], [-4.61, -5.72, 19.9], [-6.45, -7.67, 20.5], [-6.44, -7.52, 22.16], [-6.43, -5.78, 22.4], [-4.57, -7.81, 22.79], [-6.48, -3.91, 24.52], [-4.6, -5.92, 24.82], [-4.6, -4.2, 24.93], [-4.7, -3.96, 26.64], [-6.45, -3.79, 6.87], [-6.45, -3.62, 8.53], [-6.46, -1.89, 8.74], [-4.61, -3.92, 9.07], [-10.14, -11.7, 10.9], [-4.61, -2.02, 11.2], [-4.61, -0.29, 11.43], [-4.61, -0.13, 13.1], [-6.45, -2.08, 13.69], [-6.45, -2.25, 15.36], [-6.45, -0.08, 15.58], [-4.61, -1.95, 15.89], [-6.45, -1.95, 17.71], [-4.61, -3.82, 18.02], [-4.61, -1.65, 18.24], [-4.61, -1.82, 19.9], [-6.45, -3.77, 20.5], [-6.47, -3.61, 22.15], [-6.45, -1.87, 22.41], [-4.61, -3.9, 22.78], [-10.19, -11.7, 24.73], [-4.63, -2.0, 24.82], [-4.66, -0.28, 25.02], [-4.49, -0.11, 26.73], [-2.77, -7.69, 6.87], [-2.77, -7.52, 8.53], [-2.77, -5.79, 8.74], [-8.3, -7.82, 9.07], [-2.77, -3.9, 10.9], [-8.3, -5.92, 11.2], [-8.3, -4.19, 11.43], [-8.3, -4.04, 13.1], [-2.77, -5.99, 13.69], [-2.77, -6.15, 15.36], [-2.77, -3.98, 15.58], [-8.3, -5.85, 15.89], [-2.77, -5.85, 17.71], [-8.3, -7.72, 18.02], [-8.3, -5.55, 18.24], [-8.3, -5.72, 19.9], [-2.77, -7.67, 20.5], [-2.74, -7.51, 22.15], [-2.77, -5.78, 22.41], [-8.29, -7.8, 22.76], [-2.74, -3.91, 24.59], [-8.28, -5.94, 24.94], [-8.28, -4.19, 25.14], [-8.21, -4.02, 26.81], [-2.77, -3.79, 6.87], [-2.77, -3.62, 8.53], [-2.77, -1.89, 8.74], [-8.3, -3.92, 9.07], [-6.46, -11.7, 10.9], [-0.93, -2.02, 11.2], [-0.92, -0.29, 11.43], [-0.92, -0.13, 13.1], [-2.77, -2.08, 13.69], [-2.77, -2.25, 15.36], [-2.77, -0.08, 15.58], [-0.92, -1.95, 15.89], [-2.77, -1.95, 17.71], [-8.3, -3.82, 18.02], [-0.92, -1.65, 18.24], [-0.92, -1.82, 19.9], [-2.77, -3.77, 20.5], [-2.75, -3.61, 22.15], [-2.79, -1.87, 22.4], [-8.3, -3.9, 22.67], [-6.48, -11.7, 24.49], [-0.94, -2.01, 24.96], [-1.02, -0.27, 25.11], [-1.31, -0.06, 26.79], [-6.45, -11.59, 6.87], [-6.45, -11.42, 8.53], [-6.46, -9.69, 8.74], [-0.93, -0.02, 9.07], [-6.46, -7.8, 10.9], [-4.61, -9.82, 11.2], [-4.61, -8.1, 11.43], [-4.61, -7.94, 13.1], [-6.45, -9.89, 13.69], [-6.45, -10.05, 15.36], [-6.45, -7.89, 15.58], [-4.61, -9.75, 15.89], [-6.45, -9.75, 17.71], [-4.61, -11.62, 18.02], [-4.61, -9.45, 18.24], [-4.61, -9.62, 19.9], [-6.45, -11.57, 20.5], [-6.46, -11.42, 22.16], [-6.45, -9.68, 22.39], [-0.92, -0.01, 22.77], [-6.42, -7.81, 24.47], [-4.61, -9.83, 24.9], [-4.56, -8.1, 25.01], [-4.77, -7.82, 26.7], [-10.14, -11.59, 6.87], [-10.14, -11.42, 8.53], [-10.14, -9.69, 8.74], [-4.61, -0.02, 9.07], [-2.77, -7.8, 10.9], [-8.3, -9.82, 11.2], [-8.3, -8.1, 11.43], [-8.3, -7.94, 13.1], [-10.14, -9.89, 13.69], [-10.14, -10.05, 15.36], [-2.77, -7.89, 15.58], [-8.3, -9.75, 15.89], [-10.14, -9.75, 17.71], [-8.3, -11.62, 18.02], [-8.3, -9.45, 18.24], [-8.3, -9.62, 19.9], [-10.14, -11.57, 20.5], [-10.17, -11.42, 22.15], [-10.15, -9.68, 22.42], [-8.33, -11.68, 22.79], [-2.72, -7.82, 24.72], [-8.27, -9.8, 24.93], [-8.19, -8.07, 25.11], [-7.88, -7.89, 26.78], [-6.64, -0.74, 46.89], [-0.85, -2.39, 46.76], [-7.34, -11.18, 45.81], [-7.37, -0.51, 44.8], [-1.74, -2.11, 44.55], [-5.67, -1.04, 43.18], [-7.44, -2.63, 42.87], [-6.23, -11.5, 41.91], [-6.23, -0.87, 40.93], [-7.95, -2.46, 40.56], [-4.52, -1.38, 39.35], [-8.7, -10.79, 38.98], [-1.32, -0.15, 38.0], [-5.01, -1.22, 37.03], [-9.18, -10.62, 36.66], [-3.3, -1.74, 35.44], [-7.48, -11.14, 35.07], [-7.48, -0.5, 34.09], [-3.8, -1.57, 33.16], [-7.98, -10.98, 32.75], [-2.16, -2.08, 31.39], [-6.31, -11.49, 31.16], [-6.31, -0.78, 30.25], [-2.99, -1.86, 29.27], [-6.84, -11.33, 28.82], [-7.86, -4.64, 46.89], [-2.08, -6.29, 46.76], [-4.89, -3.38, 45.81], [-8.6, -4.42, 44.8], [-2.97, -6.01, 44.55], [-6.9, -4.94, 43.18], [-8.67, -6.53, 42.87], [-3.77, -3.7, 41.91], [-7.46, -4.77, 40.93], [-9.17, -6.37, 40.56], [-5.75, -5.29, 39.35], [-6.24, -2.99, 38.98], [-2.55, -4.05, 38.0], [-6.24, -5.12, 37.03], [-6.73, -2.82, 36.66], [-4.53, -5.64, 35.44], [-5.02, -3.34, 35.07], [-8.71, -4.4, 34.09], [-5.04, -5.48, 33.17], [-5.55, -3.17, 32.8], [-3.44, -5.99, 31.35], [-3.9, -3.68, 31.23], [-7.59, -4.74, 30.34], [-4.34, -5.68, 29.28], [-4.65, -3.42, 29.02], [-9.09, -8.54, 46.89], [-3.31, -10.19, 46.76], [-6.11, -7.28, 45.81], [-9.83, -8.32, 44.8], [-4.2, -9.91, 44.55], [-8.13, -8.84, 43.18], [-9.9, -10.43, 42.87], [-5.0, -7.6, 41.91], [-8.69, -8.67, 40.93], [-10.4, -10.27, 40.56], [-6.98, -9.19, 39.35], [-7.47, -6.89, 38.98], [-3.78, -7.95, 38.0], [-7.47, -9.02, 37.03], [-7.96, -6.72, 36.66], [-5.76, -9.54, 35.44], [-6.25, -7.24, 35.07], [-9.94, -8.3, 34.09], [-6.25, -9.38, 33.16], [-6.79, -7.08, 32.78], [-4.63, -9.85, 31.36], [-5.17, -7.57, 31.17], [-8.79, -8.68, 30.3], [-5.46, -9.57, 29.25], [-5.89, -7.35, 28.9]], "relaxed_positions_A": [[-6.45, -7.69, 6.87], [-6.45, -7.52, 8.53], [-6.46, -5.79, 8.74], [-4.61, -7.82, 9.07], [-6.46, -3.9, 10.9], [-4.61, -5.92, 11.2], [-4.61, -4.19, 11.43], [-4.61, -4.04, 13.1], [-6.45, -5.99, 13.69], [-6.45, -6.15, 15.36], [-6.45, -3.98, 15.58], [-4.61, -5.85, 15.89], [-6.45, -5.85, 17.71], [-4.61, -7.72, 18.02], [-4.61, -5.55, 18.24], [-4.61, -5.72, 19.9], [-6.45, -7.67, 20.5], [-6.44, -7.51, 22.16], [-6.42, -5.77, 22.37], [-4.57, -7.78, 22.75], [-6.45, -3.93, 24.46], [-4.58, -5.87, 24.84], [-4.6, -4.1, 24.93], [-4.66, -3.92, 26.65], [-6.45, -3.79, 6.87], [-6.45, -3.62, 8.53], [-6.46, -1.89, 8.74], [-4.61, -3.92, 9.07], [-10.14, -11.7, 10.9], [-4.61, -2.02, 11.2], [-4.61, -0.29, 11.43], [-4.61, -0.13, 13.1], [-6.45, -2.08, 13.69], [-6.45, -2.25, 15.36], [-6.45, -0.08, 15.58], [-4.61, -1.95, 15.89], [-6.45, -1.95, 17.71], [-4.61, -3.82, 18.02], [-4.61, -1.65, 18.24], [-4.61, -1.82, 19.9], [-6.45, -3.77, 20.5], [-6.46, -3.59, 22.16], [-6.45, -1.86, 22.38], [-4.6, -3.86, 22.72], [-10.16, -11.72, 24.6], [-4.61, -1.94, 24.84], [-4.61, -0.15, 25.04], [-4.47, -0.09, 26.76], [-2.77, -7.69, 6.87], [-2.77, -7.52, 8.53], [-2.77, -5.79, 8.74], [-8.3, -7.82, 9.07], [-2.77, -3.9, 10.9], [-8.3, -5.92, 11.2], [-8.3, -4.19, 11.43], [-8.3, -4.04, 13.1], [-2.77, -5.99, 13.69], [-2.77, -6.15, 15.36], [-2.77, -3.98, 15.58], [-8.3, -5.85, 15.89], [-2.77, -5.85, 17.71], [-8.3, -7.72, 18.02], [-8.3, -5.55, 18.24], [-8.3, -5.72, 19.9], [-2.77, -7.67, 20.5], [-2.74, -7.51, 22.16], [-2.75, -5.77, 22.38], [-8.28, -7.78, 22.71], [-2.76, -3.93, 24.48], [-8.27, -5.92, 24.9], [-8.28, -4.1, 25.06], [-8.25, -3.97, 26.73], [-2.77, -3.79, 6.87], [-2.77, -3.62, 8.53], [-2.77, -1.89, 8.74], [-8.3, -3.92, 9.07], [-6.46, -11.7, 10.9], [-0.93, -2.02, 11.2], [-0.92, -0.29, 11.43], [-0.92, -0.13, 13.1], [-2.77, -2.08, 13.69], [-2.77, -2.25, 15.36], [-2.77, -0.08, 15.58], [-0.92, -1.95, 15.89], [-2.77, -1.95, 17.71], [-8.3, -3.82, 18.02], [-0.92, -1.65, 18.24], [-0.92, -1.82, 19.9], [-2.77, -3.77, 20.5], [-2.75, -3.6, 22.16], [-2.76, -1.86, 22.37], [-8.29, -3.87, 22.68], [-6.45, -11.72, 24.46], [-0.91, -2.0, 24.89], [-0.96, -0.22, 25.06], [-1.19, -0.08, 26.76], [-6.45, -11.59, 6.87], [-6.45, -11.42, 8.53], [-6.46, -9.69, 8.74], [-0.93, -0.02, 9.07], [-6.46, -7.8, 10.9], [-4.61, -9.82, 11.2], [-4.61, -8.1, 11.43], [-4.61, -7.94, 13.1], [-6.45, -9.89, 13.69], [-6.45, -10.05, 15.36], [-6.45, -7.89, 15.58], [-4.61, -9.75, 15.89], [-6.45, -9.75, 17.71], [-4.61, -11.62, 18.02], [-4.61, -9.45, 18.24], [-4.61, -9.62, 19.9], [-6.45, -11.57, 20.5], [-6.45, -11.41, 22.16], [-6.43, -9.67, 22.37], [-0.91, 0.03, 22.74], [-6.4, -7.84, 24.45], [-4.59, -9.8, 24.93], [-4.56, -8.02, 25.01], [-4.7, -7.79, 26.71], [-10.14, -11.59, 6.87], [-10.14, -11.42, 8.53], [-10.14, -9.69, 8.74], [-4.61, -0.02, 9.07], [-2.77, -7.8, 10.9], [-8.3, -9.82, 11.2], [-8.3, -8.1, 11.43], [-8.3, -7.94, 13.1], [-10.14, -9.89, 13.69], [-10.14, -10.05, 15.36], [-2.77, -7.89, 15.58], [-8.3, -9.75, 15.89], [-10.14, -9.75, 17.71], [-8.3, -11.62, 18.02], [-8.3, -9.45, 18.24], [-8.3, -9.62, 19.9], [-10.14, -11.57, 20.5], [-10.14, -11.41, 22.16], [-10.14, -9.67, 22.39], [-8.31, -11.65, 22.73], [-2.72, -7.84, 24.6], [-8.26, -9.78, 24.94], [-8.21, -7.95, 25.12], [-7.92, -7.84, 26.8], [-6.84, -0.73, 46.93], [-1.06, -2.38, 46.8], [-7.55, -11.17, 45.84], [-7.58, -0.51, 44.84], [-1.95, -2.1, 44.58], [-5.87, -1.03, 43.22], [-7.65, -2.62, 42.91], [-6.43, -11.49, 41.95], [-6.44, -0.86, 40.97], [-8.15, -2.46, 40.6], [-4.72, -1.38, 39.39], [-8.9, -10.78, 39.01], [-1.53, -0.14, 38.04], [-5.22, -1.21, 37.06], [-9.39, -10.61, 36.69], [-3.5, -1.73, 35.48], [-7.68, -11.14, 35.11], [-7.68, -0.49, 34.13], [-4.04, -1.57, 33.16], [-8.19, -11.0, 32.77], [-2.34, -2.12, 31.53], [-6.46, -11.54, 31.19], [-6.52, -0.6, 29.96], [-3.0, -1.98, 29.32], [-6.59, -11.49, 28.7], [-8.07, -4.63, 46.93], [-2.29, -6.28, 46.8], [-5.09, -3.37, 45.84], [-8.81, -4.41, 44.84], [-3.18, -6.0, 44.58], [-7.1, -4.93, 43.22], [-8.88, -6.52, 42.91], [-3.98, -3.69, 41.95], [-7.66, -4.76, 40.97], [-9.38, -6.36, 40.6], [-5.95, -5.28, 39.39], [-6.44, -2.98, 39.01], [-2.76, -4.04, 38.04], [-6.45, -5.11, 37.06], [-6.93, -2.81, 36.69], [-4.73, -5.63, 35.48], [-5.22, -3.33, 35.11], [-8.91, -4.39, 34.13], [-5.25, -5.47, 33.19], [-5.77, -3.17, 32.84], [-3.62, -5.97, 31.5], [-4.08, -3.7, 31.29], [-7.7, -4.73, 30.29], [-4.3, -5.75, 29.32], [-4.64, -3.51, 29.01], [-9.3, -8.53, 46.93], [-3.52, -10.18, 46.8], [-6.32, -7.27, 45.84], [-10.04, -8.31, 44.84], [-4.41, -9.91, 44.58], [-8.33, -8.83, 43.22], [-10.1, -10.42, 42.91], [-5.2, -7.59, 41.95], [-8.89, -8.66, 40.97], [-10.61, -10.26, 40.6], [-7.18, -9.18, 39.39], [-7.67, -6.88, 39.01], [-3.99, -7.94, 38.04], [-7.67, -9.01, 37.06], [-8.16, -6.71, 36.69], [-5.96, -9.53, 35.48], [-6.45, -7.23, 35.11], [-10.14, -8.29, 34.13], [-6.54, -9.35, 33.14], [-6.98, -7.02, 32.83], [-4.88, -9.85, 31.5], [-5.35, -7.55, 31.21], [-9.31, -9.64, 29.78], [-5.59, -9.55, 29.3], [-5.86, -7.36, 28.86]], "largest_force_eV_per_A": 0.071}, "notes_on_the_results": {"warnings": ["The joined cell has next to no gap in r²SCAN, so the offsets depend on how the states there are filled."]}, "run_times": ["structure search with the learned potential PET-MAD and D3 (219 atoms): 552 s on 16 vCPUs (AMD EPYC).", "r²SCAN+rVV10 potentials and edges of a bulk crystal in our DFT code, 2 runs (5 to 16 atoms): 6 s each on 16 vCPUs (AMD EPYC).", "HSE06 band edges of a bulk crystal in our DFT code, 2 runs (5 to 16 atoms): 13 to 17 s each on 16 vCPUs (Intel Xeon).", "r²SCAN+rVV10 relaxation of a slab in our DFT code, 3 runs (75 to 219 atoms): 63 to 2,258 s each on 16 vCPUs (AMD EPYC).", "r²SCAN+rVV10 single point of a slab in our DFT code, 3 runs (75 to 219 atoms): 47 to 402 s each on 16 vCPUs (AMD EPYC)."]}